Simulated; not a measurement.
{"reaction": "RhCl(CO)2 + SiH3N(CH3)2 → Rh(N(CH3)2)(CO)2 + SiH3Cl", "what": "Exchange of ligands in the gas: Cl on Rh changes places with N(CH3)2 on the Si of SiH3N(CH3)2.", "about": "One reaction of two uncharged molecules in the gas. The first is a precursor for atomic layer or chemical vapour deposition, a fragment of one or the product of its earlier exchanges, and the other a co-reactant, etchant, by-product or radical that it may meet. Such reactions run where doses overlap, and are only analogues of those on a surface. The reaction was listed by rule, so the same pair may react faster in another way, and its molecules may never have been made. Each is taken as a monomer, though some, such as BH3 and many of Al's, dimerise. Formulas show which atoms are joined, and no multiple bonds.", "method": {"program": "PySCF 2.15.1, in Gaussian basis sets with density fitting. Elements beyond Kr have scalar-relativistic core potentials, and lighter ones no relativity.", "search": "The learned potential OrbMol-v2 searched each molecule's shapes, conformers and spins. It sought the path from random guesses with the bonds half made, and by drawing the free molecules together, and followed each saddle down on both sides. Isomers of one complex are taken to interconvert freely.", "structures": "The lowest few forms of each molecule and the lowest path's saddles were relaxed in ωB97X-D3(BJ), in def2-TZVP with def2-SVP on C and H. So were that path's intermediates, and the reactants' complex and the deepest one where the potential binds them by over 34 kJ/mol, in one whole spin. That functional also gave the harmonic vibrations (by finite differences), the dipoles, the Mayer bond orders and the Hirshfeld charges, whose free atoms are spherical, spin-restricted Hartree–Fock ones.", "energies": "Single points on those structures in def2-TZVPD, with no counterpoise correction. ωB97M-V is the main method, and each molecule has the spin that is lowest in it. Open shells are unrestricted, and so is a singlet saddle, pair's complex or molecule with a partly filled d shell, where ωB97X-D3(BJ) finds that lower. Those states were tested for stability only in that functional, from which the others start. The d⁰ molecules of Cr, Ru and Os were tested too, unless a doubt says otherwise, but are taken as open shells only where all four functionals prefer that by 8 kJ/mol or more, since exact exchange favours it. Other singlet molecules are restricted and untested. r²SCAN has no exact exchange, and usually puts barriers too low. Spin–orbit coupling is left out, but for the levels of free O, OH and halogen atoms, which are from separate first-order PBE0 runs in our DFT code.", "CCSD(T)": "On restricted Hartree–Fock orbitals with a frozen core, in def2-TZVPP, plus MP2's change on going to def2-QZVPP. It isn't extrapolated to a complete basis. Transition metals' outer s and p shells, and the d shells of Ga to Br and In to I, are correlated in these valence bases with no counterpoise correction, which overbinds their saddles and complexes (by up to 26 kJ/mol, or 39%, in a few tests in MP2).", "thermal_terms": "Ideal gases at 1 bar, of rigid rotors with unscaled harmonic vibrations, each in one conformer. The entropy of modes under about 100 cm⁻¹ is damped by Grimme's formula. All the methods share these terms.", "rates": "Transition-state theory from the free reactants over each saddle, with Eckart's tunnelling. That is in series with their meeting, as hard spheres 5 Å across, and with the products' parting, by detailed balance with such a meeting (or for a single product, with its falling apart at kT/h). They're forward rates, in the limit of high pressure, with any complex in a steady state. An error of 10 kJ/mol changes one eightfold at 300 °C. The shared entropies' error can be tenfold too, and isn't in the spread."}, "known_errors": ["Against measurements on small molecules, ωB97M-V missed three of our five marks. Its reaction enthalpies are off by 7 kJ/mol on average (8%) in 27 cases with no transition metal, which passed, and by 20 (24%) in 14 with one, which missed. Its 16 rates of abstraction are off threefold on average, which passed. Its 12 other rates are off twentyfold, and their changes between like cases by 106%, which missed. The worst are its only two of transition metals: Ti(NMe2)4 with NH3 is ten million times too slow, for no known reason, and Fe(CO)4 with H2, which changes spin, 20,000 times too fast. Its 20 activation energies are off by 7 kJ/mol (42%), which missed. In that order CCSD(T), which lacks that Ti case, is off by 6%, 16%, elevenfold, eightfold and 21%. Four more cases have no calculated rate. Nearly all the rates are of silanes and germanes, and none is of Mo, W, Ru, Rh or Ir, nor of an exchange between centres, a silylation, an addition to an oxo or a transfer of O.", "In 47 random cases with a rate, most of them small, a separate search from other random starts gave one over ten times higher in 1 (2%), by 300,000 times, and over ten times lower in 2.", "DFT refines only the potential's lowest saddle for a stage, unless that fails. "], "molecules": {"RhCl(CO)2": {"spin": "singlet", "reacting_bonds": ["Rh–Cl 2.24 Å, order 0.84"], "charges_e": ["Rh +0.27"], "dipole_D": 3.4, "symmetry_number": 1}, "SiH3N(CH3)2": {"spin": "singlet", "reacting_bonds": ["Si–N 1.72 Å, order 1.11"], "charges_e": ["Si +0.34"], "dipole_D": 1.06, "symmetry_number": 1}, "Rh(N(CH3)2)(CO)2": {"spin": "singlet", "reacting_bonds": ["Rh–N 1.91 Å, order 0.80"], "charges_e": ["Rh +0.22"], "dipole_D": 1.55, "symmetry_number": 1}, "SiH3Cl": {"spin": "singlet", "reacting_bonds": ["Si–Cl 2.05 Å, order 1.13"], "charges_e": ["Si +0.34"], "dipole_D": 1.34, "symmetry_number": 3}}, "reaction_enthalpy_at_298_K_kJ_mol": {"ωB97M-V": 34.3, "PW6B95-D3(BJ)": 25.3, "PBE0-D3(BJ)": 21.4, "r²SCAN-D4": 6.8, "CCSD(T)": 12.0, "range": "27.5 kJ/mol, 138% of their mean size", "signs": "agree"}, "of_which_zero_point_kJ_mol": -1.3, "reaction_entropy_at_298_K_J_mol_K": -20.7, "ωB97M-V_reaction_free_energy_at_1_bar_kJ_mol": {"100 °C": 42.3, "200 °C": 44.7, "300 °C": 47.3, "400 °C": 49.9}, "paths": [{"whole_spin": "singlet", "tries": 64, "path": "The lowest found. A lower one may exist.", "stages": [{"no_barrier": "On the potential the free products can fall together into the reactants' complex with no barrier. ωB97X-D3(BJ) single points at 19 places on that approach, from +4 to -198 kJ/mol over those molecules in their lowest spins, show none over 4 kJ/mol, though one between two of them wouldn't show, and that functional and basis tend to bind more than ωB97M-V does."}], "lowest_complexes_found": [{"what": "the reactants' complex", "enthalpy_over_the_free_reactants_at_298_K_kJ_mol": {"ωB97M-V": -137.6, "PW6B95-D3(BJ)": -129.7, "PBE0-D3(BJ)": -131.2, "r²SCAN-D4": -134.3, "range": "7.9 kJ/mol, 6% of their mean size", "signs": "agree"}, "entropy_at_298_K_J_mol_K": -200.0, "parting": ["Rh–Cl 2.33 Å, order 0.66", "Si–N 1.81 Å, order 0.83"], "forming": ["Rh–N 2.17 Å, order 0.30", "Si–Cl 3.07 Å, order 0.11"], "charge_on_the_first_reactants_atoms_e": -0.14}]}], "rates": {"no_saddle": "The methods enter only by the reaction's free energy, so their agreement says nothing of the rate's error.", "°C": [100, 200, 300, 400], "log10_rate_constant_cm3_per_molecule_and_s": {"ωB97M-V": [-15.4, -14.4, -13.7, -13.2], "PW6B95-D3(BJ)": [-14.2, -13.4, -12.9, -12.5], "PBE0-D3(BJ)": [-13.6, -13.0, -12.6, -12.3], "r²SCAN-D4": [-11.6, -11.4, -11.2, -11.1], "CCSD(T)": [-12.3, -11.9, -11.7, -11.5], "range": [3.8, 3.0, 2.5, 2.1]}, "ωB97M-V_log10_chance_per_collision": [-5.9, -4.9, -4.3, -3.9], "ωB97M-V_limited_at_300_°C_by": "the products' parting, so this is only a ceiling, and the need to line up can make the real rate far lower"}, "doubts": ["Some of these results are doubtful; see the notes after them."], "notes_on_the_results": {"doubts": ["At 100 °C and 1 bar a complex's free energy in ωB97M-V is 63 kJ/mol under both the free reactants' and the products'. So once collisions have cooled it the pair can be held there, and the products may come far more slowly than this rate, which counts only free reactants."]}, "run_times": ["search over shapes, conformers and spins, with the learned potential OrbMol-v2, 4 runs (5 to 14 atoms): 12 to 50 s each on 4 vCPUs (AMD EPYC, Intel Xeon).", "ωB97X-D3(BJ) relaxations and vibrations, and single points in four functionals, in PySCF (6 atoms): 1,873 s on 16 vCPUs (AMD EPYC).", "ωB97X-D3(BJ) relaxations and vibrations, and single points in four functionals, in PySCF, 2 runs (5 to 13 atoms): 37 to 245 s each on 4 vCPUs (AMD EPYC).", "ωB97X-D3(BJ) relaxations and vibrations, and single points in four functionals, in PySCF (14 atoms): 1,652 s on 8 vCPUs (AMD EPYC).", "search for a reaction's path, with the learned potential OrbMol-v2 (19 atoms): 424 s on 16 vCPUs (AMD EPYC).", "ωB97X-D3(BJ) single points along a path, in PySCF (19 atoms): 760 s on 16 vCPUs (AMD EPYC).", "ωB97X-D3(BJ) relaxation of a complex, its vibrations, and single points in four functionals, in PySCF (19 atoms): 1,817 s on 16 vCPUs (AMD EPYC).", "CCSD(T) in a triple-zeta basis, and MP2 in that and a quadruple-zeta one, in PySCF, 2 runs (6 to 13 atoms): 349 to 564 s each on 8 vCPUs (AMD EPYC).", "CCSD(T) in a triple-zeta basis, and MP2 in that and a quadruple-zeta one, in PySCF (14 atoms): 2,584 s on 16 vCPUs (AMD EPYC).", "CCSD(T) in a triple-zeta basis, and MP2 in that and a quadruple-zeta one, in PySCF (5 atoms): 24 s on 4 vCPUs (AMD EPYC)."]}